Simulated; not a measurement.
{"formula": "La4GeSb2", "space_group": "I-42d", "property": "Bader charges", "method": {"name": "r²SCAN+rVV10, with Bader's analysis of the density", "program": "our DFT code", "known_error": "In our tests on over 100 crystals, our DFT code's and VASP's mean charges of an element differed by 0.01 e in the median, and by about 0.3 e at most, in perchlorates, where our DFT code's match a calculation with all the electrons."}, "notes": ["A Bader charge is not an oxidation state: in a salt it's usually smaller, and in an alloy it also counts how the atoms share the space.", "Our own script averages the atoms' charges, and gives any maximum of the density on a bond between two like atoms of a non-metal or metalloid to those atoms.", "Electrons between the atoms, as in an electride, count as an atom's unless the density has a maximum there.", "The values leave out spin–orbit coupling."], "caution": "The crystal's structure or ground state is in some doubt; see the notes after the results.", "values": {"mean_charges_e": {"La": 1.33, "Ge": -1.91, "Sb": -1.71}, "mean_basin_volumes_Å3": {"La": 25.4, "Ge": 36.0, "Sb": 41.1}}, "structure": {"cell": {"a": 9.523, "c": 9.704}, "sites": [["La", "16e", 0.0692, 0.1907, 0.298], ["Ge", "4a", 0, 0, 0], ["Sb", "8d", 0.3834, 0.25, 0.125]], "relaxed_in": "r²SCAN+rVV10", "starting_structure": "a guess, made by putting other elements into another crystal's structure, and relaxing or resizing it with learned potentials"}, "ground_state": {"method": "r²SCAN+rVV10", "program": "our DFT code", "energy_above_hull_meV_per_atom": 7, "magnetic_order": "ferromagnetic", "kind_of_order_is_decided_in_this_method": false}, "notes_on_the_results": {"notes": ["The remaining notes are on the crystal's structure and ground state.", "The magnetic order is undecided, since the lowest states are too close to rank with confidence. DFT often gives a metal weak moments that the real one lacks, so this one's may not be real."]}, "run_times": {"this_property": ["Our DFT code, r²SCAN+rVV10 single point with Bader charges (14 atoms, 6×6×6 k-mesh, spin-polarised): 98 s on 16 vCPUs (AMD EPYC)."]}}